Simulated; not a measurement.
{"series": "Cl at the Σ5 (210)[001] symmetric tilt boundary of fcc metals", "what_changes": "the host", "about": "These values are gathered from the members' own records, and the series may have further members that aren't given here. A pair of members is compared in the methods that have both. The methods disagree on it if two put it in opposite orders, each by more than any stated margin, and it's otherwise too close to tell if one is within that margin. Signs are counted likewise. A percentage is null where the mean size is within the margin. Agreement between methods doesn't show that they're right.", "quantities": [{"quantity": "segregation energy, in eV: the guest's lowest form at the boundary less its lowest in the bulk, so negative where it's bound", "methods_and_checks": ["r²SCAN relaxations, from a learned potential's search, with the other methods as single points on those structures, scaled to their own lattices. They're at 0 K, with one guest in a small periodic cell. In our tests on 14 cases in metals, twice the area moved the lowest segregation energy by 0.04 eV on average (6% of the mean size, and at most 0.20 eV), and the change in the work of separation by 0.05 eV on average (5% of the mean size, and at most 0.39 eV). Harder searches on other potentials found a form over 0.05 eV lower, in the bulk or at the boundary, in none of 40 random cases, and on the faces in 1 of 40. This sort missed its lab check, of segregation energies in metals. Differences between guests' enthalpies in one metal were off by 0.43 eV, or 139% of their measured size. The median of three of our higher-energy boundaries stood for a polycrystal. Ours is the lowest site's energy at 0 K, while a measurement is made hot, and averages over many sites."], "members": [{"member": "Cu", "r²SCAN": -1.2, "PBEsol": -1.08, "RPBE": -1.03}, {"member": "Rh", "r²SCAN": -1.57, "PBEsol": -1.59, "RPBE": -1.45}, {"member": "Ir", "r²SCAN": -2.0, "PBEsol": -1.78, "RPBE": -1.85}, {"member": "Au", "r²SCAN": -0.8, "PBEsol": -0.86, "RPBE": -0.76}], "agreement": {"margin": 0.05, "all methods": {"on_each_member's_sign": {"agree": 4, "disagree": 0}, "on_each_pair's_order": {"agree": 6, "disagree": 0}}, "PBEsol against r²SCAN": {"on_each_member's_sign": {"agree": 4, "disagree": 0}, "on_each_pair's_order": {"agree": 6, "disagree": 0}, "mean_difference": 0.065, "mean_absolute_difference_as_percent_of_the_mean_size": 7.5, "mean_absolute_difference_in_changes_between_members_as_percent_of_their_mean_size": 24.7}, "RPBE against r²SCAN": {"on_each_member's_sign": {"agree": 4, "disagree": 0}, "on_each_pair's_order": {"agree": 6, "disagree": 0}, "mean_difference": 0.12, "mean_absolute_difference_as_percent_of_the_mean_size": 8.6, "mean_absolute_difference_in_changes_between_members_as_percent_of_their_mean_size": 10.6}}}, {"quantity": "change in the ideal work of separation, in eV for each guest, when the boundary is parted into two free faces, with the guest in its lowest form on or just under either face", "methods_and_checks": ["r²SCAN relaxations, from a learned potential's search, with the other methods as single points on those structures, scaled to their own lattices. They're at 0 K, with one guest in a small periodic cell. In our tests on 14 cases in metals, twice the area moved the lowest segregation energy by 0.04 eV on average (6% of the mean size, and at most 0.20 eV), and the change in the work of separation by 0.05 eV on average (5% of the mean size, and at most 0.39 eV). Harder searches on other potentials found a form over 0.05 eV lower, in the bulk or at the boundary, in none of 40 random cases, and on the faces in 1 of 40. This sort passed its lab check, of the sign of a guest's effect on cohesion in metals. Most of those measurements are loose, and the size of the change is unchecked."], "members": [{"member": "Cu", "r²SCAN": -2.95, "PBEsol": -2.82, "RPBE": -2.7}, {"member": "Rh", "note": "In r²SCAN, on the faces, the cell without the guest is magnetic, which may be an artefact.", "r²SCAN": -3.83, "PBEsol": -3.7, "RPBE": -3.65}, {"member": "Ir", "note": "So its faces are metastable, and the value of a guest that disturbs them is unsure by up to about 0.5 eV.", "r²SCAN": -5.25, "PBEsol": -5.19, "RPBE": -4.98}, {"member": "Au", "r²SCAN": -1.74, "PBEsol": -1.88, "RPBE": -1.68}], "agreement": {"margin": 0.05, "all methods": {"on_each_member's_sign": {"agree": 4, "disagree": 0}, "on_each_pair's_order": {"agree": 6, "disagree": 0}}, "PBEsol against r²SCAN": {"on_each_member's_sign": {"agree": 4, "disagree": 0}, "on_each_pair's_order": {"agree": 6, "disagree": 0}, "mean_difference": 0.045, "mean_absolute_difference_as_percent_of_the_mean_size": 3.3, "mean_absolute_difference_in_changes_between_members_as_percent_of_their_mean_size": 7.7}, "RPBE against r²SCAN": {"on_each_member's_sign": {"agree": 4, "disagree": 0}, "on_each_pair's_order": {"agree": 6, "disagree": 0}, "mean_difference": 0.19, "mean_absolute_difference_as_percent_of_the_mean_size": 5.5, "mean_absolute_difference_in_changes_between_members_as_percent_of_their_mean_size": 6.1}}}]}